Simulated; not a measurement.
{"material": "I4₁/a ZrGeO₄(001) on Pbam Pb₃O₄(100)", "family": "junctions of semiconductors and insulators", "design": {"substrate": "Pb3O4", "film": "ZrGeO4", "fit": 1}, "method": "One abrupt interface between two stoichiometric slabs in vacuum, at 0 K, with the film strained to the substrate. Indices are on the axes of each space group's standard setting. Each crystal was relaxed beforehand in r²SCAN+rVV10 in VASP. The learned potential PET-MAD ranked its faces and endings, and with D3 chose the arrangement, and but for magnetic metals and some other magnets set the film's thinning and inner displacements and each slab's far face, which DFT holds as they are. r²SCAN+rVV10 in our DFT code (PAW, 480 eV, dipole correction) relaxed up to 6 Å on each side of the interface, and the same atoms of each slab alone, for up to three pairs of endings. The values are those of the pair with the highest work of separation less the cost of its two cuts, which is the potential's less what the bare slabs gain in DFT. Band edges are those of the unstrained bulk crystals in HSE06, plus any spin–orbit shift from r²SCAN in VASP, lined up by the atoms' potentials in each slab's middle, and followed to the interface along any field there.", "check_against_measurements": {"summary": "The valence offsets were compared with published measurements on 103 pairs, whatever face was measured, and the conduction offsets on 40, many of them derived from measured gaps. They were 0.91 and 0.93 eV off (root mean square). Half of the valence offsets were within 0.38 eV, but 19 missed by over 1 eV, and the worst by 3.9 eV. Sorted afterwards, those with a face that is said to be made neutral by a partly filled plane, or with a warning of a field, did no better than predicting no change, and those with a gap of over 6 eV were about 1.2 eV off. The work and the dipole are unchecked. About a fifth of the library was added after this comparison: most of its magnets, ordered alloys and semimetals, every crystal of over 24 atoms, and those with Pr, Nd or a noble gas.", "properties": {"valence offset": {"bar": "missed, with a mean error in a change of 0.92 eV, against a bar of 0.35 and 1.76 for predicting no change", "least_change_taken_as_resolved": "0.95 eV"}, "conduction offset": {"bar": "missed, with a mean error in a change of 0.70 eV, against a bar of 0.35 and 1.42 for predicting no change", "least_change_taken_as_resolved": "0.95 eV"}}}, "known_limit": "Our DFT code often warns that a k-mesh, which is shifted off Γ, lacks the crystal's symmetry. For 107 bulk crystals with that warning, the HSE06 gaps were within 0.1 eV of VASP's. Its effect on the slabs is untested.", "warnings": ["Nothing tests how far the two crystals would react in time, or whether this interface could be grown. Other faces, endings or oxygen contents can give very different values."], "substrate": {"formula": "Pb3O4", "space_group": "Pbam", "lattice_lengths_A": [6.808, 9.883, 3.439], "face": "(100)", "cells_in_the_ending": 1, "outer_planes_before_relaxing": "O₂, Pb₃ at 1.1 Å, O₂ at 2.2 Å", "on_the_relaxed_bare_face": "each element's outermost atom lies at a depth of 0.0 Å for O and 0.9 Å for Pb", "hse06_gap_eV": 1.74, "r2scan_rvv10_gap_without_spin_orbit_coupling_eV": 1.23, "spin_orbit_coupling_included": true, "bare_ionisation_energy_eV": 6.44, "bare_electron_affinity_eV": 4.7}, "film": {"formula": "ZrGeO4", "space_group": "I4_1/a", "lattice_lengths_A": [4.869, 4.869, 10.553], "face": "(001)", "cells_in_the_ending": 1, "outer_planes_before_relaxing": "O₂, ZrGe at 0.9 Å, O₂ at 1.7 Å, O₂ at 2.6 Å", "on_the_relaxed_bare_face": "each element's outermost atom lies at a depth of 0.0 Å for O, 0.8 Å for Ge and 1.0 Å for Zr", "note": "The lattice lengths are the unstrained crystal's, and the bare levels the strained film's.", "hse06_gap_eV": 5.82, "r2scan_rvv10_gap_without_spin_orbit_coupling_eV": 4.63, "spin_orbit_coupling_included": true, "bare_ionisation_energy_eV": 8.92, "bare_electron_affinity_eV": 3.09}, "fit": "3 cells of ZrGeO₄(001) on 2 of Pb₃O₄(100), with [110] along [001], in 68.0 Å² and 224 atoms; the film is strained by −0.1% and −4.3% in the plane and +2.1% along its normal", "values": {"valence_offset_eV": -1.52, "conduction_offset_eV": 2.56, "work_of_separation_J_per_m2": 0.79, "shortest_distance_across_A": 2.09, "interface_dipole_eV": 0.96, "alignment": "straddling (type I), with the lower conduction edge in Pb₃O₄ and the higher valence edge in Pb₃O₄"}, "standard_errors": {}, "definitions": {"valence_offset_eV": "The film's valence edge less the substrate's.", "conduction_offset_eV": "The film's conduction edge less the substrate's.", "work_of_separation_J_per_m2": "The energy to part the interface into two relaxed slabs, with the film still strained.", "shortest_distance_across_A": "The shortest distance between an atom of the substrate and one of the film.", "interface_dipole_eV": "How far joining raises the film's levels against the substrate's, from where a common vacuum level puts them."}, "search": ["the learned potential PET-MAD, with D3's dispersion, relaxed 32 placings, and has a work of separation of 0.79 J/m² for this one", "Pb₃O₄ ends, before relaxing and in one cell of its face, in O₂, Pb₃ at 1.1 Å, O₂ at 2.2 Å", "ZrGeO₄ ends, before relaxing and in one cell of its face, in O₂, ZrGe at 0.9 Å, O₂ at 1.7 Å, O₂ at 2.6 Å"], "other_endings": [], "bonding": "shortest distance across 2.09 Å (Ge–O, the film's atom first); contacts within 1.17 times their covalent radii and 0.7 Å of both atoms' shortest: Ge–O 1.5 per nm² at 2.09 Å, O–Pb 1.5 per nm² at 2.22 Å, Zr–O 4.4 per nm² at 2.25–2.48 Å", "structure": {"cell_A": [[-6.878, 0.0, 0.0], [-3.439, -9.883, 0.0], [0.0, 0.0, 56.0]], "symbols": "O O Pb Pb Pb O O O O Pb Pb Pb O O O O Pb Pb Pb O O O O Pb Pb Pb O O O O Pb Pb Pb O O O O Pb Pb Pb O O O O Pb Pb Pb O O O O Pb Pb Pb O O O O Pb Pb Pb O O O O Pb Pb Pb O O O O Pb Pb Pb O O O O Pb Pb Pb O O O O Pb Pb Pb O O O O Pb Pb Pb O O O O Zr Ge O O O O Zr Ge O O O O Zr Ge O O O O Zr Ge O O O O Zr Ge O O O O Zr Ge O O O O Zr Ge O O O O Zr Ge O O O O Zr Ge O O O O Zr Ge O O O O Zr Ge O O O O Zr Ge O O O O Zr Ge O O O O Zr Ge O O O O Zr Ge O O O O Zr Ge O O O O Zr Ge O O O O Zr Ge O O O O Zr Ge O O O O Zr Ge O O O O Zr Ge O O", "substrate_atoms": 98, "positions_from_the_learned_potential_A": [[-5.15, -8.88, 7.17], [-6.88, -1.88, 7.2], [-5.16, -6.78, 8.22], [-6.88, -9.83, 8.09], [-5.16, -2.94, 8.18], [-6.88, -7.9, 9.22], [-5.16, -0.9, 9.26], [-5.16, -5.84, 10.46], [-6.88, -3.04, 10.55], [-5.16, -8.05, 11.55], [-6.88, -4.93, 11.58], [-5.16, -1.83, 11.58], [-6.88, -6.85, 12.58], [-5.16, -4.05, 12.68], [-5.16, -8.99, 13.86], [-6.88, -1.91, 13.96], [-5.16, -6.79, 14.92], [-3.44, 0.0, 14.97], [-5.16, -3.09, 15.02], [-6.88, -7.97, 15.98], [-5.16, -0.89, 16.08], [-5.16, -5.83, 17.27], [-6.88, -3.03, 17.37], [-5.16, -8.04, 18.32], [-6.88, -4.94, 18.38], [-5.16, -1.85, 18.43], [-6.88, -6.85, 19.39], [-5.16, -4.05, 19.48], [-5.16, -8.99, 20.67], [-6.88, -1.91, 20.77], [-5.16, -6.79, 21.73], [-3.44, 0.0, 21.78], [-5.16, -3.09, 21.83], [-6.88, -7.97, 22.79], [-5.16, -0.89, 22.89], [-5.16, -5.83, 24.08], [-6.88, -3.03, 24.17], [-5.13, -8.02, 25.14], [-6.88, -4.93, 25.16], [-5.14, -1.83, 25.19], [-6.87, -6.85, 26.19], [-5.18, -4.05, 26.27], [-5.02, -8.98, 27.6], [-7.22, -1.83, 27.79], [-4.94, -6.65, 28.48], [-6.89, -9.82, 28.56], [-5.43, -3.1, 28.59], [-6.62, -7.83, 29.48], [-5.23, -1.13, 29.56], [-8.59, -8.88, 7.17], [-3.44, -1.88, 7.2], [-8.6, -6.78, 8.22], [-3.44, -9.83, 8.09], [-1.72, -2.94, 8.18], [-3.44, -7.9, 9.22], [-1.72, -0.9, 9.26], [-8.6, -5.84, 10.46], [-3.44, -3.04, 10.55], [-8.59, -8.05, 11.55], [-3.44, -4.93, 11.58], [-1.72, -1.83, 11.58], [-3.44, -6.85, 12.58], [-1.72, -4.05, 12.68], [-8.6, -8.99, 13.86], [-3.44, -1.91, 13.96], [-8.6, -6.79, 14.92], [0.0, 0.0, 14.97], [-1.72, -3.09, 15.02], [-3.44, -7.97, 15.98], [-1.72, -0.89, 16.08], [-8.6, -5.83, 17.27], [-3.44, -3.03, 17.37], [-8.6, -8.04, 18.32], [-3.44, -4.94, 18.38], [-1.72, -1.85, 18.43], [-3.44, -6.85, 19.39], [-1.72, -4.05, 19.48], [-8.6, -8.99, 20.67], [-3.44, -1.91, 20.77], [-8.6, -6.79, 21.73], [0.0, 0.0, 21.78], [-1.72, -3.09, 21.83], [-3.44, -7.97, 22.79], [-1.72, -0.89, 22.89], [-8.6, -5.83, 24.08], [-3.44, -3.03, 24.17], [-8.58, -8.02, 25.1], [-3.44, -4.92, 25.18], [-1.71, -1.85, 25.34], [-3.42, -6.84, 26.19], [-1.72, -4.07, 26.28], [-8.54, -8.89, 27.55], [-3.56, -1.83, 27.41], [-8.37, -6.65, 28.41], [-10.22, -9.79, 28.72], [-2.08, -3.03, 28.77], [-3.23, -7.72, 29.55], [-2.52, -1.12, 29.98], [-9.25, -7.88, 48.83], [-5.59, -7.62, 48.83], [-7.42, -7.75, 47.86], [-3.98, -7.75, 48.1], [-7.15, -9.61, 47.09], [-7.69, -5.89, 47.09], [-6.04, -7.56, 46.08], [-8.8, -7.95, 46.09], [-2.26, -6.11, 45.24], [-9.14, -9.4, 45.17], [-7.23, -5.81, 44.35], [-7.61, -9.69, 44.35], [-5.9, -8.05, 43.43], [-8.94, -7.46, 43.43], [-3.98, -7.75, 42.54], [-7.42, -7.75, 42.59], [-7.09, -6.31, 41.65], [-7.74, -9.19, 41.65], [-9.46, -7.54, 40.74], [-5.38, -7.96, 40.74], [-5.7, -6.1, 39.85], [-5.7, -9.4, 39.8], [-7.22, -9.1, 38.96], [-7.62, -6.4, 38.96], [-9.34, -8.05, 38.04], [-5.5, -7.46, 38.04], [-7.42, -7.75, 37.15], [-3.98, -7.75, 37.2], [-7.09, -9.6, 36.27], [-7.74, -5.9, 36.26], [-6.02, -7.56, 35.31], [-8.81, -7.97, 35.32], [-2.26, -6.13, 34.48], [-9.11, -9.41, 34.35], [-7.23, -5.82, 33.66], [-7.56, -9.72, 33.59], [-5.87, -7.93, 32.39], [-8.88, -7.41, 32.54], [-3.86, -7.75, 31.74], [-7.35, -7.67, 31.45], [-7.53, -5.99, 30.79], [-7.93, -9.24, 30.99], [-2.37, -1.29, 48.83], [-5.59, -1.04, 48.83], [-0.54, -1.16, 47.86], [-3.98, -1.16, 48.1], [-7.15, -3.03, 47.09], [-4.25, -9.18, 47.09], [-6.04, -0.97, 46.08], [-1.92, -1.36, 46.09], [-5.7, -9.4, 45.24], [-2.26, -2.81, 45.17], [-3.79, -9.1, 44.35], [-7.61, -3.11, 44.35], [-5.9, -1.46, 43.43], [-2.06, -0.87, 43.43], [-3.98, -1.16, 42.54], [-0.54, -1.16, 42.59], [-3.66, -9.6, 41.65], [-7.74, -2.6, 41.65], [-2.58, -0.96, 40.74], [-5.38, -1.37, 40.74], [-9.14, -9.4, 39.85], [-5.7, -2.81, 39.8], [-7.22, -2.52, 38.96], [-4.18, -9.7, 38.96], [-2.46, -1.46, 38.04], [-5.5, -0.87, 38.04], [-0.54, -1.16, 37.15], [-3.98, -1.16, 37.2], [-7.09, -3.01, 36.27], [-4.3, -9.19, 36.26], [-6.03, -0.93, 35.33], [-1.95, -1.35, 35.37], [-5.69, -9.41, 34.43], [-2.32, -2.79, 34.45], [-3.78, -9.09, 33.54], [-7.64, -3.06, 33.67], [-5.9, -1.45, 32.61], [-2.07, -0.98, 32.66], [-3.97, -1.17, 31.69], [-0.57, -1.26, 31.78], [-3.89, -9.66, 30.87], [-7.47, -2.78, 30.87], [-5.81, -4.59, 48.83], [-2.15, -4.33, 48.83], [-3.98, -4.46, 47.86], [-7.42, -4.46, 48.1], [-3.71, -6.32, 47.09], [-4.25, -2.6, 47.09], [-2.6, -4.26, 46.08], [-5.36, -4.65, 46.09], [-5.7, -2.81, 45.24], [-5.7, -6.11, 45.17], [-3.79, -2.51, 44.35], [-4.17, -6.4, 44.35], [-2.46, -4.76, 43.43], [-5.5, -4.16, 43.43], [-7.42, -4.45, 42.54], [-3.98, -4.45, 42.59], [-3.66, -3.01, 41.65], [-4.3, -5.9, 41.65], [-6.02, -4.25, 40.74], [-1.94, -4.66, 40.74], [-2.26, -2.81, 39.85], [-2.26, -6.1, 39.8], [-3.78, -5.81, 38.96], [-4.18, -3.11, 38.96], [-5.9, -4.76, 38.04], [-2.06, -4.16, 38.04], [-3.98, -4.45, 37.15], [-7.42, -4.45, 37.2], [-3.66, -6.31, 36.27], [-4.3, -2.6, 36.26], [-2.6, -4.26, 35.36], [-5.37, -4.66, 35.37], [-5.7, -2.78, 34.5], [-5.67, -6.1, 34.43], [-3.82, -2.53, 33.58], [-4.16, -6.4, 33.58], [-2.5, -4.68, 32.69], [-5.54, -4.23, 32.75], [-7.45, -4.45, 32.03], [-4.05, -4.5, 31.87], [-3.93, -3.12, 30.84], [-4.35, -5.9, 30.88]], "relaxed_positions_A": [[-5.15, -8.88, 7.17], [-6.88, -1.88, 7.2], [-5.16, -6.78, 8.22], [-6.88, -9.83, 8.09], [-5.16, -2.94, 8.18], [-6.88, -7.9, 9.22], [-5.16, -0.9, 9.26], [-5.16, -5.84, 10.46], [-6.88, -3.04, 10.55], [-5.16, -8.05, 11.55], [-6.88, -4.93, 11.58], [-5.16, -1.83, 11.58], [-6.88, -6.85, 12.58], [-5.16, -4.05, 12.68], [-5.16, -8.99, 13.86], [-6.88, -1.91, 13.96], [-5.16, -6.79, 14.92], [-3.44, 0.0, 14.97], [-5.16, -3.09, 15.02], [-6.88, -7.97, 15.98], [-5.16, -0.89, 16.08], [-5.16, -5.83, 17.27], [-6.88, -3.03, 17.37], [-5.16, -8.04, 18.32], [-6.88, -4.94, 18.38], [-5.16, -1.85, 18.43], [-6.88, -6.85, 19.39], [-5.16, -4.05, 19.48], [-5.16, -8.99, 20.67], [-6.88, -1.91, 20.77], [-5.16, -6.79, 21.73], [-3.44, 0.0, 21.78], [-5.16, -3.09, 21.83], [-6.88, -7.97, 22.79], [-5.16, -0.89, 22.89], [-5.16, -5.83, 24.08], [-6.88, -3.03, 24.17], [-5.14, -8.01, 25.11], [-6.88, -4.93, 25.16], [-5.14, -1.84, 25.21], [-6.87, -6.85, 26.17], [-5.17, -4.04, 26.25], [-5.03, -8.98, 27.61], [-7.23, -1.82, 27.8], [-4.96, -6.67, 28.46], [-6.9, -9.83, 28.56], [-5.46, -3.09, 28.6], [-6.63, -7.84, 29.49], [-5.24, -1.13, 29.56], [-8.59, -8.88, 7.17], [-3.44, -1.88, 7.2], [-8.6, -6.78, 8.22], [-3.44, -9.83, 8.09], [-1.72, -2.94, 8.18], [-3.44, -7.9, 9.22], [-1.72, -0.9, 9.26], [-8.6, -5.84, 10.46], [-3.44, -3.04, 10.55], [-8.59, -8.05, 11.55], [-3.44, -4.93, 11.58], [-1.72, -1.83, 11.58], [-3.44, -6.85, 12.58], [-1.72, -4.05, 12.68], [-8.6, -8.99, 13.86], [-3.44, -1.91, 13.96], [-8.6, -6.79, 14.92], [0.0, 0.0, 14.97], [-1.72, -3.09, 15.02], [-3.44, -7.97, 15.98], [-1.72, -0.89, 16.08], [-8.6, -5.83, 17.27], [-3.44, -3.03, 17.37], [-8.6, -8.04, 18.32], [-3.44, -4.94, 18.38], [-1.72, -1.85, 18.43], [-3.44, -6.85, 19.39], [-1.72, -4.05, 19.48], [-8.6, -8.99, 20.67], [-3.44, -1.91, 20.77], [-8.6, -6.79, 21.73], [0.0, 0.0, 21.78], [-1.72, -3.09, 21.83], [-3.44, -7.97, 22.79], [-1.72, -0.89, 22.89], [-8.6, -5.83, 24.08], [-3.44, -3.03, 24.17], [-8.59, -8.01, 25.08], [-3.44, -4.92, 25.18], [-1.71, -1.87, 25.36], [-3.41, -6.84, 26.18], [-1.71, -4.07, 26.28], [-8.56, -8.89, 27.55], [-3.58, -1.84, 27.43], [-8.39, -6.66, 28.39], [-10.24, -9.78, 28.73], [-2.1, -3.03, 28.78], [-3.25, -7.73, 29.56], [-2.51, -1.11, 29.99], [-9.25, -7.88, 48.85], [-5.59, -7.62, 48.84], [-7.42, -7.75, 47.87], [-3.98, -7.75, 48.11], [-7.15, -9.61, 47.11], [-7.69, -5.89, 47.11], [-6.04, -7.56, 46.1], [-8.8, -7.95, 46.1], [-2.26, -6.11, 45.25], [-9.14, -9.4, 45.19], [-7.23, -5.81, 44.37], [-7.61, -9.7, 44.37], [-5.9, -8.05, 43.44], [-8.93, -7.46, 43.44], [-3.98, -7.75, 42.55], [-7.42, -7.75, 42.6], [-7.09, -6.31, 41.66], [-7.74, -9.19, 41.66], [-9.46, -7.55, 40.75], [-5.37, -7.96, 40.75], [-5.7, -6.1, 39.87], [-5.7, -9.4, 39.81], [-7.22, -9.1, 38.97], [-7.62, -6.4, 38.97], [-9.34, -8.05, 38.06], [-5.5, -7.46, 38.06], [-7.42, -7.75, 37.16], [-3.98, -7.75, 37.22], [-7.09, -9.6, 36.28], [-7.74, -5.9, 36.28], [-6.01, -7.56, 35.32], [-8.82, -7.97, 35.33], [-2.26, -6.13, 34.48], [-9.11, -9.41, 34.35], [-7.23, -5.82, 33.67], [-7.56, -9.71, 33.6], [-5.87, -7.93, 32.38], [-8.88, -7.41, 32.54], [-3.85, -7.75, 31.73], [-7.35, -7.67, 31.44], [-7.53, -5.98, 30.8], [-7.94, -9.25, 31.0], [-2.37, -1.29, 48.85], [-5.59, -1.04, 48.84], [-0.54, -1.16, 47.87], [-3.98, -1.16, 48.11], [-7.15, -3.03, 47.11], [-4.25, -9.19, 47.11], [-6.04, -0.97, 46.1], [-1.92, -1.36, 46.1], [-5.7, -9.4, 45.25], [-2.26, -2.81, 45.19], [-3.79, -9.1, 44.37], [-7.61, -3.11, 44.37], [-5.9, -1.46, 43.44], [-2.06, -0.87, 43.44], [-3.98, -1.16, 42.55], [-0.54, -1.16, 42.6], [-3.65, -9.6, 41.66], [-7.74, -2.6, 41.66], [-2.58, -0.96, 40.75], [-5.37, -1.37, 40.75], [-9.13, -9.4, 39.87], [-5.7, -2.81, 39.81], [-7.22, -2.52, 38.97], [-4.18, -9.7, 38.97], [-2.46, -1.46, 38.06], [-5.5, -0.87, 38.06], [-0.54, -1.16, 37.16], [-3.98, -1.16, 37.22], [-7.09, -3.01, 36.28], [-4.3, -9.19, 36.28], [-6.02, -0.93, 35.34], [-1.95, -1.35, 35.38], [-5.69, -9.41, 34.44], [-2.31, -2.79, 34.45], [-3.77, -9.1, 33.54], [-7.63, -3.06, 33.67], [-5.9, -1.44, 32.63], [-2.07, -0.99, 32.67], [-3.97, -1.16, 31.69], [-0.57, -1.26, 31.8], [-3.88, -9.66, 30.88], [-7.46, -2.78, 30.87], [-5.81, -4.59, 48.85], [-2.15, -4.33, 48.84], [-3.98, -4.46, 47.87], [-7.42, -4.46, 48.11], [-3.71, -6.32, 47.11], [-4.25, -2.6, 47.11], [-2.6, -4.26, 46.1], [-5.36, -4.65, 46.1], [-5.7, -2.81, 45.25], [-5.7, -6.11, 45.19], [-3.79, -2.51, 44.37], [-4.17, -6.4, 44.37], [-2.46, -4.76, 43.44], [-5.5, -4.16, 43.44], [-7.42, -4.45, 42.55], [-3.98, -4.46, 42.6], [-3.65, -3.01, 41.66], [-4.3, -5.9, 41.66], [-6.02, -4.25, 40.75], [-1.93, -4.66, 40.75], [-2.26, -2.81, 39.87], [-2.26, -6.1, 39.81], [-3.78, -5.81, 38.97], [-4.18, -3.11, 38.97], [-5.9, -4.76, 38.06], [-2.06, -4.16, 38.06], [-3.98, -4.45, 37.16], [-7.42, -4.46, 37.22], [-3.65, -6.31, 36.28], [-4.3, -2.6, 36.28], [-2.59, -4.26, 35.37], [-5.37, -4.66, 35.39], [-5.69, -2.79, 34.51], [-5.67, -6.1, 34.43], [-3.82, -2.53, 33.59], [-4.16, -6.4, 33.58], [-2.5, -4.67, 32.69], [-5.53, -4.23, 32.76], [-7.44, -4.45, 32.03], [-4.04, -4.49, 31.86], [-3.91, -3.1, 30.85], [-4.32, -5.9, 30.88]], "largest_force_eV_per_A": 0.079}, "run_times": ["structure search with the learned potential PET-MAD and D3 (224 atoms): 563 s on 16 vCPUs (Intel Xeon).", "r²SCAN+rVV10 potentials and edges of a bulk crystal in our DFT code, 2 runs (12 to 14 atoms): 6 to 8 s each on 16 vCPUs (AMD EPYC).", "HSE06 band edges of a bulk crystal in our DFT code, 2 runs (12 to 14 atoms): 11 to 14 s each on 16 vCPUs (AMD EPYC, Intel Xeon).", "r²SCAN+rVV10 relaxation of a slab in our DFT code, 3 runs (98 to 224 atoms): 160 to 783 s each on 16 vCPUs (Intel Xeon).", "r²SCAN+rVV10 single point of a slab in our DFT code, 3 runs (98 to 224 atoms): 87 to 285 s each on 16 vCPUs (Intel Xeon)."]}